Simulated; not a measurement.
{"formula": "AlTc3O12", "space_group": "R3c", "property": "orbital make-up of the electronic states", "method": {"name": "r²SCAN, with Löwdin's projections of the states", "program": "our DFT code", "known_error": "In our tests on 61 crystals, our DFT code and VASP agreed within 0.05 eV on a centre and 1 point on a share nine times in ten, but another choice of orbitals often changes a share by 10 to 60% of itself, and typically moves a centre by 0.1 eV, or by 0.3 for an early metal's d and 0.7 for a metal's p."}, "notes": ["Our DFT code projects the states on free atoms' orbitals, made orthogonal by Löwdin's method, and our own script averages over energy, so counts and shares are approximate.", "A shell's centre is the mean energy of the middle 80% of its filled states, over all its element's atoms, and its marks are the means around their 10% and 90% points. Its count includes its share of the bonds, so a formally empty shell has one too.", "What a shell has below the lowest energy that is counted, as in the 2s bands of N, O and F, is left out, so its count can be short.", "Energies are from the valence-band top, and states are counted down to −12 eV. A shell may have gaps between its marks, so its centre is a mean and needn't be a level. Weight in a distant band can pull a mark far out, and the centre too.", "The shares of the highest filled and the lowest empty state are means over any states that are degenerate with them. Those within 0.3 eV can differ, since a flatter band nearby can outweigh that state.", "The rest of the states lies in shells that aren't named, such as most elements' outer s, or in no orbital, as between the atoms. Most metals' empty p shells aren't projected on, so their neighbours' counts and shares take in part of that weight.", "The remaining notes are on the crystal's structure and ground state.", "The gap in r²SCAN is typically 20 to 30% too narrow, by our tests."], "values": {"filled_shells": {"Al 3p": {"electrons_per_atom": 0.6, "centre_eV": -4.5, "lower_mark_eV": -5.3, "upper_mark_eV": -1.5}, "Tc 4d": {"electrons_per_atom": 4.2, "centre_eV": -4.2, "lower_mark_eV": -5.2, "upper_mark_eV": -3.3}, "O 2p": {"electrons_per_atom": 4.7, "centre_eV": -1.92, "lower_mark_eV": -4.7, "upper_mark_eV": -0.2}}, "shares_within_0.3_eV_of_the_valence_band_top_percent": {"O 2p": 98, "the rest": 1}, "shares_within_0.3_eV_of_the_conduction_band_bottom_percent": {"Tc 4d": 49, "O 2p": 47, "Al 3p": 1, "the rest": 3}, "shares_of_the_highest_filled_state_percent": {"O 2p": 98, "the rest": 1}, "shares_of_the_lowest_empty_state_percent": {"Tc 4d": 51, "O 2p": 46, "the rest": 4}}, "structure": {"cell": {"a": 8.34, "c": 26.735}, "sites": [["Al", "6a", 0, 0, 0], ["Tc", "18b", 0.0106, 0.3055, 0.0903], ["O", "18b", 0.0744, 0.2123, 0.0403], ["O", "18b", 0.1779, 0.4215, 0.4017], ["O", "18b", 0.1898, 0.3907, 0.2931], ["O", "18b", 0.204, 0.4575, 0.1257]], "relaxed_in": "r²SCAN", "starting_structure": "a guess, made by putting other elements into another crystal's structure, and relaxing or resizing it with learned potentials"}, "ground_state": {"method": "r²SCAN", "program": "our DFT code", "energy_above_hull_meV_per_atom": 0, "magnetic_order": "none"}, "run_times": {"this_property": ["Our DFT code, r²SCAN single point with density of states (32 atoms, 4×4×4 k-mesh, 8×8×8 k-mesh for the density of states): 2.7 min on 16 vCPUs (Intel Xeon)."]}}